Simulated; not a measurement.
{"material": "R-3m BaNiF₆(10-10) on I-42m Zr₃GeO₈(001)", "family": "junctions of semiconductors and insulators", "design": {"substrate": "Zr3GeO8", "film": "BaNiF6", "fit": 1}, "method": "One abrupt interface between two stoichiometric slabs in vacuum, at 0 K, with the film strained to the substrate. Indices are on the axes of each space group's standard setting. Each crystal was relaxed beforehand in r²SCAN+rVV10 in VASP. The learned potential PET-MAD ranked its faces and endings, and with D3 chose the arrangement, and but for magnetic metals and some other magnets set the film's thinning and inner displacements and each slab's far face, which DFT holds as they are. r²SCAN+rVV10 in our DFT code (PAW, 480 eV, dipole correction) relaxed up to 6 Å on each side of the interface, and the same atoms of each slab alone, for up to three pairs of endings. The values are those of the pair with the highest work of separation less the cost of its two cuts, which is the potential's less what the bare slabs gain in DFT. Band edges are those of the unstrained bulk crystals in HSE06, plus any spin–orbit shift from r²SCAN in VASP, lined up by the atoms' potentials in each slab's middle, and followed to the interface along any field there.", "check_against_measurements": {"summary": "The valence offsets were compared with published measurements on 103 pairs, whatever face was measured, and the conduction offsets on 40, many of them derived from measured gaps. They were 0.91 and 0.93 eV off (root mean square). Half of the valence offsets were within 0.38 eV, but 19 missed by over 1 eV, and the worst by 3.9 eV. Sorted afterwards, those with a face that is said to be made neutral by a partly filled plane, or with a warning of a field, did no better than predicting no change, and those with a gap of over 6 eV were about 1.2 eV off. The work and the dipole are unchecked. About a fifth of the library was added after this comparison: most of its magnets, ordered alloys and semimetals, every crystal of over 24 atoms, and those with Pr, Nd or a noble gas.", "properties": {"valence offset": {"bar": "missed, with a mean error in a change of 0.92 eV, against a bar of 0.35 and 1.76 for predicting no change", "least_change_taken_as_resolved": "0.95 eV"}, "conduction offset": {"bar": "missed, with a mean error in a change of 0.70 eV, against a bar of 0.35 and 1.42 for predicting no change", "least_change_taken_as_resolved": "0.95 eV"}}}, "known_limit": "Our DFT code often warns that a k-mesh, which is shifted off Γ, lacks the crystal's symmetry. For 107 bulk crystals with that warning, the HSE06 gaps were within 0.1 eV of VASP's. Its effect on the slabs is untested.", "warnings": ["Nothing tests how far the two crystals would react in time, or whether this interface could be grown. Other faces, endings or oxygen contents can give very different values."], "caution": "Some of these results are doubtful; see the notes after them.", "substrate": {"formula": "Zr3GeO8", "space_group": "I-42m", "lattice_lengths_A": [5.009, 5.009, 10.454], "face": "(001)", "cells_in_the_ending": 1, "outer_planes_before_relaxing": "O₂, Zr₂ at 1.0 Å, O₂ at 1.9 Å, O₂ at 2.6 Å", "on_the_relaxed_bare_face": "each element's outermost atom lies at a depth of 0.0 Å for O, 0.9 Å for Zr and 3.6 Å for Ge", "hse06_gap_eV": 5.72, "r2scan_rvv10_gap_without_spin_orbit_coupling_eV": 4.58, "spin_orbit_coupling_included": true, "bare_ionisation_energy_eV": 8.75, "bare_electron_affinity_eV": 3.04}, "film": {"formula": "BaNiF6", "space_group": "R-3m", "lattice_lengths_A": [7.248, 7.248, 6.913], "face": "(10-10)", "cells_in_the_ending": 1, "outer_planes_before_relaxing": "F, F₂ at 0.7 Å, BaNi at 1.4 Å, F₃ at 2.1 Å (the cut goes through a plane of F₃, and leaves it partly filled, with F)", "on_the_relaxed_bare_face": "each element's outermost atom lies at a depth of 0.0 Å for F, 1.4 Å for Ni and 1.5 Å for Ba", "note": "The lattice lengths are the unstrained crystal's, and the bare levels the strained film's.", "hse06_gap_eV": 3.98, "r2scan_rvv10_gap_without_spin_orbit_coupling_eV": 2.13, "spin_orbit_coupling_included": true, "bare_ionisation_energy_eV": 10.63, "bare_electron_affinity_eV": 6.64}, "fit": "1 cell of BaNiF₆(10-10) on 2 of Zr₃GeO₈(001), with [0001] along [110], in 50.2 Å² and 168 atoms; the film is strained by +2.5% and −2.3% in the plane and +0.5% along its normal", "values": {"valence_offset_eV": -2.38, "conduction_offset_eV": -4.12, "work_of_separation_J_per_m2": 1.06, "shortest_distance_across_A": 1.82, "interface_dipole_eV": -0.51, "alignment": "staggered (type II), with the lower conduction edge in BaNiF₆ and the higher valence edge in Zr₃GeO₈"}, "standard_errors": {}, "definitions": {"valence_offset_eV": "The film's valence edge less the substrate's.", "conduction_offset_eV": "The film's conduction edge less the substrate's.", "work_of_separation_J_per_m2": "The energy to part the interface into two relaxed slabs, with the film still strained.", "shortest_distance_across_A": "The shortest distance between an atom of the substrate and one of the film.", "interface_dipole_eV": "How far joining raises the film's levels against the substrate's, from where a common vacuum level puts them."}, "search": ["the learned potential PET-MAD, with D3's dispersion, relaxed 32 placings of 2 pairs of endings, and has a work of separation of 1.21 J/m² for this one", "Zr₃GeO₈ ends, before relaxing and in one cell of its face, in O₂, Zr₂ at 1.0 Å, O₂ at 1.9 Å, O₂ at 2.6 Å", "BaNiF₆ ends, before relaxing and in one cell of its face, in F, F₂ at 0.7 Å, BaNi at 1.4 Å, F₃ at 2.1 Å (the cut goes through a plane of F₃, and leaves it partly filled, with F)"], "other_endings": ["in the same DFT with Zr₃GeO₈ ending in O₂, ZrGe at 0.9 Å, O₂ at 1.9 Å, O₂ at 2.6 Å, which ranks 0.51 J/m² behind: valence offset −2.23 eV, conduction offset −3.97 eV, dipole −0.27 eV and work of separation 0.57 J/m², with a bare ionisation energy of 8.66 eV for Zr₃GeO₈ and F–Zr nearest across (its joined cell's furthest atom, of F, moved 0.80 Å; less sure, for next to no gap in the joined cell)"], "bonding": "shortest distance across 1.82 Å (Ni–O, the film's atom first); contacts within 1.17 times their covalent radii and 0.7 Å of both atoms' shortest: Ni–O 2.0 per nm² at 1.82 Å, F–Zr 8.0 per nm² at 2.21–2.41 Å, Ba–O 2.0 per nm² at 2.60 Å", "structure": {"cell_A": [[5.009, 5.009, 0.0], [-5.009, 5.009, 0.0], [0.0, 0.0, 53.76]], "symbols": "O O Zr Ge O O O O Zr Zr O O O O Zr Ge O O O O Zr Zr O O O O Zr Ge O O O O Zr Zr O O O O Zr Ge O O O O Zr Zr O O O O Zr Ge O O O O Zr Zr O O O O Zr Ge O O O O Zr Zr O O O O Zr Ge O O O O Zr Zr O O O O Zr Ge O O O O Zr Zr O O F F F Ba Ni F F F F F F Ba Ni F F F F F F Ba Ni F F F F F F Ba Ni F F F F F F Ba Ni F F F F F F Ba Ni F F F F F F Ba Ni F F F F F F Ba Ni F F F F F F Ba Ni F F F", "substrate_atoms": 96, "positions_from_the_learned_potential_A": [[3.66, 3.67, 6.57], [1.33, 1.34, 6.57], [5.0, 5.01, 7.51], [2.5, 2.51, 7.28], [-1.43, 6.43, 8.24], [1.42, 3.58, 8.24], [0.96, 0.97, 9.17], [4.04, 4.04, 9.17], [-0.0, 2.51, 10.06], [-2.51, 5.01, 10.06], [-1.53, 6.54, 10.99], [1.53, 3.48, 10.99], [1.07, 1.07, 11.76], [3.94, 3.94, 11.76], [2.5, 2.5, 12.69], [0.0, 0.0, 12.69], [1.07, 3.94, 13.63], [-1.07, 6.08, 13.63], [3.49, 3.49, 14.35], [1.52, 1.52, 14.35], [-2.5, 5.01, 15.31], [0.0, 2.5, 15.31], [0.99, 4.02, 16.26], [-0.99, 5.99, 16.26], [3.57, 3.57, 16.98], [1.44, 1.44, 16.98], [0.0, 0.0, 17.92], [2.5, 2.5, 17.92], [-1.44, 6.44, 18.86], [1.44, 3.57, 18.86], [0.99, 0.99, 19.58], [4.02, 4.02, 19.58], [0.0, 2.5, 20.53], [-2.5, 5.01, 20.53], [-1.54, 6.55, 21.46], [1.52, 3.49, 21.47], [1.07, 1.08, 22.22], [-1.07, 8.94, 22.23], [2.48, 2.52, 23.2], [-0.01, 0.01, 23.14], [1.15, 4.04, 24.03], [-1.1, 6.06, 24.03], [3.49, 3.5, 24.91], [1.49, 1.54, 24.87], [-2.36, 5.01, 25.62], [-0.18, 2.37, 25.85], [1.15, 3.63, 26.76], [-1.09, 6.19, 26.71], [-1.35, 3.67, 6.57], [1.33, 6.35, 6.57], [-0.01, 5.01, 7.51], [2.5, 7.51, 7.28], [3.58, 6.43, 8.24], [1.42, 8.59, 8.24], [0.96, 5.97, 9.17], [-0.97, 4.04, 9.17], [-0.0, 7.52, 10.06], [2.5, 5.01, 10.06], [-1.53, 1.53, 10.99], [-3.48, 3.48, 10.99], [1.07, 6.08, 11.76], [-1.07, 3.94, 11.76], [-2.5, 2.5, 12.69], [0.0, 5.01, 12.69], [-3.94, 3.94, 13.63], [-1.07, 1.07, 13.63], [-1.52, 3.49, 14.35], [1.52, 6.53, 14.35], [2.5, 5.01, 15.31], [0.0, 7.51, 15.31], [0.99, 9.03, 16.26], [4.02, 5.99, 16.26], [-1.44, 3.57, 16.98], [1.44, 6.44, 16.98], [0.0, 5.01, 17.92], [-2.5, 2.5, 17.92], [3.57, 6.44, 18.86], [1.44, 8.58, 18.86], [0.99, 5.99, 19.58], [-0.99, 4.02, 19.58], [0.0, 7.51, 20.53], [2.5, 5.01, 20.53], [3.49, 6.52, 21.47], [-3.48, 3.49, 21.46], [1.05, 6.1, 22.2], [-1.06, 3.93, 22.15], [2.51, 7.48, 23.14], [-0.01, 5.0, 23.11], [1.07, 8.94, 24.05], [3.92, 6.08, 24.05], [-1.43, 3.49, 24.65], [1.5, 6.59, 24.93], [2.32, 4.91, 25.84], [0.12, 7.78, 25.81], [-3.91, 4.31, 26.62], [3.79, 5.94, 26.73], [-1.23, 5.9, 47.19], [-3.63, 5.25, 46.52], [-1.92, 3.53, 46.44], [0.52, 7.69, 45.6], [-2.03, 5.17, 45.8], [-0.51, 1.6, 45.0], [-0.38, 5.04, 45.06], [-2.17, 6.84, 45.13], [2.12, 5.96, 44.45], [3.83, 4.25, 44.37], [-2.8, 4.47, 44.31], [1.15, 3.33, 43.59], [3.69, 5.86, 43.63], [0.36, 7.47, 42.88], [0.27, 0.73, 42.83], [-1.48, 2.47, 42.91], [-2.04, 6.86, 42.23], [-0.34, 5.1, 42.18], [2.87, 5.09, 42.23], [-2.95, 4.25, 41.47], [-0.44, 6.73, 41.47], [1.17, 3.29, 40.79], [1.17, 6.59, 40.74], [-0.52, 8.36, 40.76], [-1.22, 2.7, 40.1], [0.47, 0.93, 40.08], [-1.22, 6.0, 40.04], [2.89, 5.06, 39.37], [0.39, 2.56, 39.37], [-3.0, 4.12, 38.69], [2.0, 2.42, 38.64], [0.31, 4.19, 38.65], [-0.39, 8.54, 37.99], [1.3, 6.77, 37.97], [-0.39, 1.83, 37.94], [-1.28, 5.9, 37.26], [1.22, 8.4, 37.26], [2.84, 4.96, 36.58], [-2.17, 3.25, 36.53], [-3.86, 5.02, 36.55], [0.45, 4.37, 35.89], [2.14, 2.6, 35.87], [0.45, 7.67, 35.84], [-0.45, 1.72, 35.16], [2.06, 4.23, 35.16], [-1.33, 5.79, 34.48], [3.67, 4.09, 34.43], [1.98, 5.86, 34.45], [-3.73, 5.2, 33.78], [-2.04, 3.43, 33.76], [1.28, 3.5, 33.73], [0.36, 7.53, 33.14], [-2.13, 5.06, 33.06], [-0.39, 1.6, 32.27], [-0.53, 4.92, 32.26], [-2.23, 6.68, 32.3], [2.17, 6.08, 31.68], [3.9, 4.25, 31.5], [-2.96, 4.3, 31.67], [1.27, 3.44, 30.91], [3.75, 5.92, 30.87], [-0.03, 7.13, 30.03], [0.3, 0.81, 30.0], [-1.31, 2.56, 30.21], [-2.35, 6.53, 28.99], [-0.43, 4.88, 29.02], [2.85, 5.25, 29.49], [-3.2, 3.89, 29.16], [-0.65, 6.54, 28.43], [1.06, 6.65, 27.66], [-0.81, 8.26, 27.87], [-1.51, 3.6, 27.09]], "relaxed_positions_A": [[3.66, 3.67, 6.57], [1.33, 1.34, 6.57], [5.0, 5.01, 7.51], [2.5, 2.51, 7.28], [-1.43, 6.43, 8.24], [1.42, 3.58, 8.24], [0.96, 0.97, 9.17], [4.04, 4.04, 9.17], [-0.0, 2.51, 10.06], [-2.51, 5.01, 10.06], [-1.53, 6.54, 10.99], [1.53, 3.48, 10.99], [1.07, 1.07, 11.76], [3.94, 3.94, 11.76], [2.5, 2.5, 12.69], [0.0, 0.0, 12.69], [1.07, 3.94, 13.63], [-1.07, 6.08, 13.63], [3.49, 3.49, 14.35], [1.52, 1.52, 14.35], [-2.5, 5.01, 15.31], [0.0, 2.5, 15.31], [0.99, 4.02, 16.26], [-0.99, 5.99, 16.26], [3.57, 3.57, 16.98], [1.44, 1.44, 16.98], [0.0, 0.0, 17.92], [2.5, 2.5, 17.92], [-1.44, 6.44, 18.86], [1.44, 3.57, 18.86], [0.99, 0.99, 19.58], [4.02, 4.02, 19.58], [0.0, 2.5, 20.53], [-2.5, 5.01, 20.53], [-1.53, 6.53, 21.49], [1.52, 3.49, 21.48], [1.07, 1.08, 22.23], [-1.07, 8.94, 22.23], [2.48, 2.52, 23.19], [-0.01, 0.01, 23.15], [1.13, 4.02, 24.05], [-1.08, 6.06, 24.07], [3.5, 3.5, 24.89], [1.5, 1.53, 24.88], [-2.38, 5.0, 25.61], [-0.14, 2.41, 25.84], [1.18, 3.67, 26.76], [-1.14, 6.22, 26.76], [-1.35, 3.67, 6.57], [1.33, 6.35, 6.57], [-0.01, 5.01, 7.51], [2.5, 7.51, 7.28], [3.58, 6.43, 8.24], [1.42, 8.59, 8.24], [0.96, 5.97, 9.17], [-0.97, 4.04, 9.17], [-0.0, 7.52, 10.06], [2.5, 5.01, 10.06], [-1.53, 1.53, 10.99], [-3.48, 3.48, 10.99], [1.07, 6.08, 11.76], [-1.07, 3.94, 11.76], [-2.5, 2.5, 12.69], [0.0, 5.01, 12.69], [-3.94, 3.94, 13.63], [-1.07, 1.07, 13.63], [-1.52, 3.49, 14.35], [1.52, 6.53, 14.35], [2.5, 5.01, 15.31], [0.0, 7.51, 15.31], [0.99, 9.03, 16.26], [4.02, 5.99, 16.26], [-1.44, 3.57, 16.98], [1.44, 6.44, 16.98], [0.0, 5.01, 17.92], [-2.5, 2.5, 17.92], [3.57, 6.44, 18.86], [1.44, 8.58, 18.86], [0.99, 5.99, 19.58], [-0.99, 4.02, 19.58], [0.0, 7.51, 20.53], [2.5, 5.01, 20.53], [3.49, 6.52, 21.48], [-3.48, 3.49, 21.47], [1.05, 6.1, 22.22], [-1.06, 3.94, 22.17], [2.51, 7.48, 23.13], [-0.01, 5.0, 23.12], [1.08, 8.94, 24.05], [3.91, 6.06, 24.06], [-1.44, 3.48, 24.66], [1.5, 6.58, 24.94], [2.37, 4.93, 25.81], [0.1, 7.74, 25.79], [-3.91, 4.25, 26.62], [3.81, 5.98, 26.73], [-1.23, 5.89, 47.13], [-3.63, 5.24, 46.46], [-1.92, 3.52, 46.38], [0.52, 7.69, 45.54], [-2.02, 5.16, 45.74], [-0.5, 1.6, 44.94], [-0.38, 5.03, 45.0], [-2.17, 6.83, 45.07], [2.12, 5.95, 44.39], [3.83, 4.25, 44.31], [-2.8, 4.47, 44.26], [1.15, 3.32, 43.54], [3.69, 5.86, 43.57], [0.36, 7.47, 42.83], [0.27, 0.73, 42.77], [-1.48, 2.46, 42.85], [-2.04, 6.85, 42.17], [-0.34, 5.1, 42.13], [2.88, 5.08, 42.17], [-2.94, 4.24, 41.41], [-0.44, 6.73, 41.41], [1.17, 3.28, 40.73], [1.17, 6.59, 40.68], [-0.52, 8.36, 40.7], [-1.22, 2.69, 40.04], [0.47, 0.92, 40.02], [-1.22, 6.0, 39.98], [2.89, 5.06, 39.31], [0.39, 2.55, 39.31], [-3.0, 4.12, 38.63], [2.0, 2.41, 38.58], [0.31, 4.18, 38.6], [-0.39, 8.54, 37.93], [1.3, 6.77, 37.91], [-0.39, 1.82, 37.88], [-1.28, 5.89, 37.2], [1.23, 8.4, 37.2], [2.84, 4.95, 36.53], [-2.17, 3.25, 36.47], [-3.86, 5.02, 36.49], [0.45, 4.36, 35.83], [2.14, 2.59, 35.81], [0.45, 7.67, 35.78], [-0.45, 1.72, 35.1], [2.06, 4.22, 35.1], [-1.33, 5.79, 34.42], [3.67, 4.08, 34.37], [1.98, 5.85, 34.39], [-3.73, 5.2, 33.73], [-2.03, 3.43, 33.71], [1.28, 3.49, 33.67], [0.35, 7.53, 33.01], [-2.12, 5.05, 33.01], [-0.44, 1.63, 32.3], [-0.53, 4.91, 32.23], [-2.23, 6.67, 32.26], [2.14, 6.06, 31.64], [3.86, 4.27, 31.57], [-2.94, 4.29, 31.63], [1.26, 3.43, 30.77], [3.75, 5.91, 30.89], [-0.01, 7.2, 30.07], [0.32, 0.79, 30.11], [-1.32, 2.53, 30.2], [-2.34, 6.58, 29.08], [-0.46, 4.93, 29.1], [2.92, 5.21, 29.5], [-3.17, 3.92, 29.09], [-0.66, 6.58, 28.47], [1.02, 6.64, 27.73], [-0.82, 8.28, 27.91], [-1.47, 3.63, 27.11]], "largest_force_eV_per_A": 0.046}, "notes_on_the_results": {"warnings": ["BaNiF₆'s bare levels, and so the dipole, are those of its partly filled plane, and may be far from a real surface's. So may the line-up, where the crystals hardly bond.", "The joined cell has rearranged, moving an atom of F in BaNiF₆ by 2.4 Å, and another search could end elsewhere.", "The crystals have begun to react or mix, and the values include that. These atoms have lost at least half of their shortest bonds to their own crystal, and are bonded to the other: 1 F of BaNiF₆ (from Ni to Zr)."]}, "run_times": ["structure search with the learned potential PET-MAD and D3 (168 atoms): 744 s on 16 vCPUs (AMD EPYC).", "r²SCAN+rVV10 potentials and edges of a bulk crystal in our DFT code, 2 runs (8 to 12 atoms): 6 to 9 s each on 16 vCPUs (AMD EPYC, Intel Xeon).", "HSE06 band edges of a bulk crystal in our DFT code, 2 runs (8 to 12 atoms): 9 to 13 s each on 16 vCPUs (AMD EPYC).", "r²SCAN+rVV10 relaxation of a slab in our DFT code, 5 runs (72 to 168 atoms): 44 to 696 s each on 16 vCPUs (AMD EPYC, Intel Xeon).", "r²SCAN+rVV10 single point of a slab in our DFT code, 5 runs (72 to 168 atoms): 62 to 746 s each on 16 vCPUs (AMD EPYC, Intel Xeon)."]}